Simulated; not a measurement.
{"formula": "SrZnPoO", "space_group": "P6_3mc", "property": "band gap", "method": {"name": "HSE06, without phonons or spin–orbit coupling, but for the values that name the coupling", "program": "dft", "known_error": "We have no test against measurement on compounds of Po or At, and in our tests on 56 of Tl, Pb or Bi, HSE06 without spin–orbit coupling missed the measured gap by 0.5 eV on average, and was usually too wide."}, "notes": ["The change that spin–orbit coupling makes to the gap is from HSE06 made self-consistent with it.", "The gap with the coupling is the one to compare with measurement.", "In our tests on 16 gaps under 4 eV, HSE06 with the coupling was 0.2 eV narrower than measured on average, and it can be 1 eV narrower in an ionic crystal.", "The remaining notes are on the crystal's structure and ground state.", "Nearly all the compounds of Po from which the hull is built are copies of like elements' compounds, so a missing competing phase is likelier than usual.", "The ground state's two gaps alone don't show whether spin–orbit coupling has inverted the bands."], "values": {"band_gap_eV": 1.63, "gap_type": "direct", "valence_top_at": "Γ", "conduction_bottom_at": "Γ", "least_direct_gap_eV": 1.63, "band_gap_with_spin_orbit_eV": 0.82, "least_direct_gap_with_spin_orbit_eV": 0.82}, "structure": {"cell": {"a": 4.25, "c": 12.628}, "sites": [["Sr", "2b", "1/3", "2/3", 0], ["Zn", "2a", 0, 0, 0.191], ["Po", "2b", "1/3", "2/3", 0.2854], ["O", "2a", 0, 0, 0.0411]], "relaxed_in": "r²SCAN", "starting_structure": "a guess, made by putting other elements into another crystal's structure, with its cell estimated from like compounds, by learned potentials and a fit to DFT's volumes"}, "ground_state": {"method": "r²SCAN", "program": "dft", "energy_above_hull_meV_per_atom": 26, "band_gap_eV": 1.33, "band_gap_with_spin_orbit_eV": 0.62, "magnetic_order": "none"}, "run_times": {"this_property": ["HSE06 single point with band energies (8 atoms, 147 k-points, bands at 1 k-point): 69 s on 16 vCPUs (Intel Xeon).", "HSE06+SOC single point (8 atoms, 147 k-points): 6.6 min on 16 vCPUs (Intel Xeon).", "Together these used 2.1 vCPU-hours."]}}